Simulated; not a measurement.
{"property": "how strain changes a point defect's energies", "host": "bixbyite Sc2O3", "formula": "Sc2O3", "defect": "F on a site of O paired with a vacancy of O", "symbol": "F_O–v_O", "method": "Plane-wave PAW DFT, in a supercell of 160 sites with one k-point away from Γ, Gaussian smearing of 0.01 eV and no symmetry, at 0 K and without vibrations, dispersion or spin–orbit coupling. Each charge starts from its own lowest site, structure and spin, which a search of many sites, rebonded shapes and random moves had found in r²SCAN and HSE06, without strain and with an older build. HSE06 relaxed the atoms to 0.005 eV/Å without strain, and to 0.01 at each strain of the series. DD-r²SCAN and r²SCAN each moved the atoms again, without strain. Each method has its own lattice and elastic constants, and its cutoff's middle is 510 eV in HSE06, 570 eV in DD-r²SCAN and 570 eV in r²SCAN. DD-r²SCAN is a dielectric-dependent global hybrid on r²SCAN, whose 23.5% of exact exchange is the inverse of r²SCAN's optical permittivity. Each relaxed cell was searched for lower electronic states, with an open shell's net spin held. A strained one starts from the unstrained structure and magnetic order, so another form may come lower under strain. Dipoles come from the stress less the perfect supercell's, averaged over the defect's own symmetry. Charged formation energies have Kumagai and Oba's correction, with r²SCAN's static permittivity and its slope in the strain. Their dipoles take the band edge's own slope, in place of the program's estimated offset.", "known_error": "Against measurements, and as a share of their mean size, HSE06 missed the volumes of 12 dopants in Si, Ge, GaAs and diamond by 20% on average, the pressure shifts of 16 levels in Si, Ge, GaAs and InP by 19%, and the traceless dipoles of 6 defects in Si and diamond by 26%, with every clear sign right. Most of those levels' shifts are largely the band's own. No other host was checked, and so no oxide or nitride.", "definitions": "Strain and stress are positive in tension. The conventional cell's a lies along x and its b in the plane of x and y, and tensors are listed as xx, yy, zz, yz, xz and xy. The elastic dipole is minus the formation energy's slope in the strain, with the atoms' chemical potentials fixed. The relaxation volume is that energy's slope in the pressure, where 1 Å³ is 6.24 meV/GPa. It's the crystal's change of volume at a fixed number of sites. An atom's listed neighbours are only its nearest, and may leave out bonds that are over about a tenth longer. So these volumes and the series leave out the new site that a vacancy's atom may take elsewhere, which its formation volume and enthalpy would include. A charged defect's values depend on where its electrons go, and have the Fermi level tied to the valence band's top unless they name the conduction band. Where a strain splits either edge, dipoles and slopes take its mean, while the series takes the highest valence state and the lowest conduction one. Under biaxial strain the crystal is a film on the named plane with a free face, and under uniaxial stress a bar along the named direction with free sides, both by linear elasticity. Slopes are for the printed orientation under each equivalent plane or direction. The series takes at each sign the one that lowers the energy most, as if the defect could turn. Each charge is oriented and turned by itself, so the difference of two charges' printed slopes needn't be a level's. The values hold only for the printed form and its copies under the host's symmetry. Any form on an unlike site or along an unlike bond wasn't strained, though it can lie close in energy and have slopes of the other sign.", "notes": ["By the search it can also take the charge -3, +2 and +3, at which it wasn't strained.", "All the methods share a supercell and k-point that needn't have the host's symmetry. Where an unpaired electron has nearly equal orbitals to choose from, that can pick one or turn the dipole."], "host_crystal": {"space_group": "Ia-3", "a_b_c_Å": {"HSE06": [9.825, 9.825, 9.825], "DD-r²SCAN": [9.799, 9.799, 9.799], "r²SCAN": [9.834, 9.834, 9.834]}, "volume_per_atom_Å3": {"HSE06": 11.85, "DD-r²SCAN": 11.76, "r²SCAN": 11.89}, "bulk_modulus_GPa": {"HSE06": 182, "DD-r²SCAN": 192, "r²SCAN": 182}, "elastic_constants_in_HSE06_GPa": {"C11": 292, "C12": 128, "C44": 95}, "band_gap_eV": {"HSE06": 5.71, "DD-r²SCAN": 6.73, "r²SCAN": 4.44}, "gap_under_pressure_meV_per_GPa": {"HSE06": 8.1, "DD-r²SCAN": 8.1, "r²SCAN": 8.3}, "dipole_to_add_per_unit_charge_for_the_conduction_band_in_HSE06_eV": [1.5, 1.5, 1.5, 0.0, 0.0, 0.0]}, "states": [{"charge": 1, "net_spin_μB": 0, "structure_in_HSE06": {"point_group_within_0.1_Å": "1", "in_words": "One F has 4 Sc at 2.18 to 2.30 Å, and lies on a site of O, which in the perfect crystal has 4 neighbours at a mean 2.12 Å. A site of O, which in the perfect crystal has 4 neighbours at a mean 2.12 Å, is empty, with 4 Sc at 2.04 to 2.17 Å from its middle.", "nearest_atoms_Å": ["F -1.10 1.32 -0.17", "Sc -0.37 -0.35 1.19", "Sc 2.42 -2.73 1.12", "Sc -0.06 -2.73 -1.02", "Sc 0.01 2.26 -1.79", "Sc 2.43 -0.57 -1.39", "Sc -2.61 2.24 1.19", "Sc -2.57 0.04 -1.40"]}, "elastic_dipole_eV": {"HSE06": [0.8, 1.0, 2.3, -0.9, -0.2, -0.3], "DD-r²SCAN": [0.6, 0.9, 2.1, -0.8, -0.1, -0.3], "r²SCAN": [0.8, 1.1, 2.4, -0.8, -0.1, -0.3]}, "relaxation_volume_Å3": {"HSE06": 1.2, "DD-r²SCAN": 1.0, "r²SCAN": 1.3}, "relaxation_volume_with_the_Fermi_level_at_the_conduction_band_Å3": {"HSE06": 2.5, "DD-r²SCAN": 2.3, "r²SCAN": 2.6}, "slopes_of_the_formation_energy": {"meV_per_%_of_biaxial_strain": {"(0 0 1)": {"HSE06": 2, "DD-r²SCAN": 4, "r²SCAN": 3}, "(0 1 0)": {"HSE06": -22, "DD-r²SCAN": -20, "r²SCAN": -22}, "(1 0 0)": {"HSE06": -27, "DD-r²SCAN": -24, "r²SCAN": -28}}, "meV_per_%_of_strain_under_uniaxial_stress": {"[1 1 0]": {"HSE06": 5, "DD-r²SCAN": 5, "r²SCAN": 5}, "[1 -1 0]": {"HSE06": -3, "DD-r²SCAN": -2, "r²SCAN": -3}, "[1 0 -1]": {"HSE06": -11, "DD-r²SCAN": -9, "r²SCAN": -9}, "[1 0 1]": {"HSE06": -6, "DD-r²SCAN": -7, "r²SCAN": -8}, "[0 1 -1]": {"HSE06": -21, "DD-r²SCAN": -20, "r²SCAN": -21}, "[0 1 1]": {"HSE06": 1, "DD-r²SCAN": 1, "r²SCAN": 0}}}}, {"charge": 0, "net_spin_μB": 1, "structure_in_HSE06": {"point_group_within_0.04_Å": "1", "in_words": "One F has 3 Sc at 2.15 to 2.26 Å and 1 Sc at 2.44 Å, and lies on a site of O, which in the perfect crystal has 4 neighbours at a mean 2.12 Å. A site of O, which in the perfect crystal has 4 neighbours at a mean 2.12 Å, is empty, with 4 Sc at 1.97 to 2.16 Å from its middle. The largest moments, in μB, are 0.38 on Sc.", "nearest_atoms_Å": ["F -1.12 0.27 -1.12", "Sc -0.26 -1.46 0.37", "Sc 2.38 -1.06 2.64", "Sc 2.41 1.12 0.16", "Sc 0.02 1.18 -2.71", "Sc -0.05 1.12 2.30", "Sc -2.57 1.14 0.27", "Sc -2.54 -1.04 -2.30"]}, "Bader_charges_and_volumes_in_HSE06": "F -0.86 e and 12.7 Å³", "elastic_dipole_eV": {"HSE06": [2.6, 1.7, 4.9, -1.3, 0.4, -1.0], "DD-r²SCAN": [2.4, 1.6, 4.8, -1.2, 0.3, -1.3], "r²SCAN": [2.4, 1.7, 4.9, -1.2, 0.4, -1.0]}, "relaxation_volume_Å3": {"HSE06": 2.7, "DD-r²SCAN": 2.5, "r²SCAN": 2.6}, "slopes_of_the_formation_energy": {"meV_per_%_of_biaxial_strain": {"(0 0 1)": {"HSE06": 0, "DD-r²SCAN": 3, "r²SCAN": 3}, "(0 1 0)": {"HSE06": -60, "DD-r²SCAN": -59, "r²SCAN": -58}, "(1 0 0)": {"HSE06": -43, "DD-r²SCAN": -42, "r²SCAN": -43}}, "meV_per_%_of_strain_under_uniaxial_stress": {"[1 1 0]": {"HSE06": 12, "DD-r²SCAN": 17, "r²SCAN": 14}, "[1 -1 0]": {"HSE06": -13, "DD-r²SCAN": -14, "r²SCAN": -12}, "[1 0 -1]": {"HSE06": -18, "DD-r²SCAN": -19, "r²SCAN": -18}, "[1 0 1]": {"HSE06": -28, "DD-r²SCAN": -26, "r²SCAN": -27}, "[0 1 -1]": {"HSE06": -32, "DD-r²SCAN": -31, "r²SCAN": -32}, "[0 1 1]": {"HSE06": -1, "DD-r²SCAN": -2, "r²SCAN": -1}}}}, {"charge": -1, "net_spin_μB": 0, "structure_in_HSE06": {"point_group_within_0.1_Å": "1", "in_words": "One F has 3 Sc at 2.13 to 2.25 Å, and lies 0.16 Å from a site of O, which in the perfect crystal has 4 neighbours at a mean 2.12 Å. A site of O, which in the perfect crystal has 4 neighbours at a mean 2.12 Å, is empty, with 4 Sc at 1.97 to 2.16 Å from its middle. The host's other largest moves are Sc by 0.35 Å.", "nearest_atoms_Å": ["F -1.14 1.37 -0.19", "Sc -0.22 -0.52 1.35", "Sc 2.33 -2.67 1.25", "Sc 0.03 2.22 -1.76", "Sc 2.45 -0.62 -1.34", "Sc -2.56 2.17 1.21", "Sc -0.02 -2.75 -0.99", "Sc -2.51 0.00 -1.34"]}, "elastic_dipole_eV": {"HSE06": [6.6, 7.1, 6.9, -2.3, 1.2, 0.0], "DD-r²SCAN": [6.5, 7.1, 6.7, -2.3, 1.3, -0.1], "r²SCAN": [6.1, 6.7, 6.5, -2.1, 1.0, 0.0]}, "relaxation_volume_Å3": {"HSE06": 6.0, "DD-r²SCAN": 5.6, "r²SCAN": 5.7}, "relaxation_volume_with_the_Fermi_level_at_the_conduction_band_Å3": {"HSE06": 4.7, "DD-r²SCAN": 4.3, "r²SCAN": 4.3}, "slopes_of_the_formation_energy": {"meV_per_%_of_biaxial_strain": {"(0 0 1)": {"HSE06": -77, "DD-r²SCAN": -76, "r²SCAN": -70}, "(0 1 0)": {"HSE06": -73, "DD-r²SCAN": -69, "r²SCAN": -66}, "(1 0 0)": {"HSE06": -82, "DD-r²SCAN": -80, "r²SCAN": -77}}, "meV_per_%_of_strain_under_uniaxial_stress": {"[1 1 0], [1 -1 0]": {"HSE06": -29, "DD-r²SCAN": -29, "r²SCAN": -27}, "[1 0 -1]": {"HSE06": -13, "DD-r²SCAN": -11, "r²SCAN": -12}, "[1 0 1]": {"HSE06": -42, "DD-r²SCAN": -43, "r²SCAN": -38}, "[0 1 -1]": {"HSE06": -60, "DD-r²SCAN": -59, "r²SCAN": -56}, "[0 1 1]": {"HSE06": -3, "DD-r²SCAN": -2, "r²SCAN": -3}}}}], "levels": [{"transition": "(+1/0)", "notes": ["These charges' lowest forms are different centres, on unlike sites, along unlike axes or with their parts exchanged. So this level and its shifts hold only if the defect can move from one to the other."], "above_the_valence_band_eV": {"HSE06": 5.08, "DD-r²SCAN": 5.63, "r²SCAN": 4.19}, "growth_of_its_distance_from_the_valence_band_meV_per_GPa": {"HSE06": 9, "DD-r²SCAN": 9, "r²SCAN": 9}, "growth_of_its_distance_from_the_conduction_band_meV_per_GPa": {"HSE06": -1, "DD-r²SCAN": -1, "r²SCAN": 0}}, {"transition": "(0/-1)", "notes": ["These charges' lowest forms are different centres, on unlike sites, along unlike axes or with their parts exchanged. So this level and its shifts hold only if the defect can move from one to the other.", "In r²SCAN it lies outside the gap."], "above_the_valence_band_eV": {"HSE06": 5.45, "DD-r²SCAN": 6.16, "r²SCAN": 4.6}, "growth_of_its_distance_from_the_valence_band_meV_per_GPa": {"HSE06": 21, "DD-r²SCAN": 20, "r²SCAN": 19}, "growth_of_its_distance_from_the_conduction_band_meV_per_GPa": {"HSE06": -13, "DD-r²SCAN": -12, "r²SCAN": -11}}], "agreement_of_the_methods": "Each of the defect's volumes and slopes has 3 methods. Of the 26 that aren't close to zero, they agree on every sign, and their range is a median 9% of the largest size. They agree on the order of the charges' volumes.", "series_in_HSE06": {"hydrostatic_pressure": {"volume_change_%": [-1.5, 0.0, 1.5], "pressure_GPa": [2.83, 0.0, -2.64], "band_gap_eV": [5.734, 5.712, 5.69], "charge_+1": {"change_in_formation_energy_meV": [18, 0, -25], "the_same_at_the_conduction_band_meV": [39, 0, -47], "mean_distance_from_F_to_its_4_nearest_Sc_Å": [2.231, 2.244, 2.257], "mean_distance_from_an_empty_site_of_O_to_its_neighbours_Å": [2.12, 2.137, 2.153]}, "charge_0": {"change_in_formation_energy_meV": [42, 0, -50], "mean_distance_from_F_to_its_3_nearest_Sc_Å": [2.191, 2.201, 2.209], "mean_distance_from_an_empty_site_of_O_to_its_neighbours_Å": [2.077, 2.093, 2.109]}, "charge_-1": {"change_in_formation_energy_meV": [99, 0, -108], "mean_distance_from_F_to_its_3_nearest_Sc_Å": [2.174, 2.182, 2.191], "mean_distance_from_an_empty_site_of_O_to_its_neighbours_Å": [2.07, 2.086, 2.101]}, "(+1/0)_between_different_centres_above_the_valence_band_eV": [5.1, 5.075, 5.05], "(0/-1)_between_different_centres_above_the_valence_band_eV": [5.507, 5.45, 5.392]}, "biaxial_strain_on_(0 0 1)_unless_another_is_named": {"strain_%": [-2.0, -1.0, 0.0, 1.0, 2.0], "stress_GPa": [-6.55, -3.17, 0.0, 2.97, 5.76], "volume_change_per_unit_strain": 1.13, "band_gap_eV": [5.673, 5.697, 5.712, 5.649, 5.582], "rise_of_the_valence_top_beyond_its_mean_slope_meV": [67, 31, 0, 46, 92], "charge_+1": {"plane": ["(0 0 1)", "(0 0 1)", null, "(1 0 0)", "(1 0 0)"], "change_in_formation_energy_meV": [38, 22, 0, 13, 16], "the_same_at_the_conduction_band_meV": [-1, 7, 0, -50, -115], "mean_distance_from_F_to_its_4_nearest_Sc_Å": [2.229, 2.236, 2.244, 2.256, 2.268], "mean_distance_from_an_empty_site_of_O_to_its_neighbours_Å": [2.114, 2.125, 2.137, 2.146, 2.155]}, "charge_0": {"plane": ["(0 0 1)", "(0 0 1)", null, "(0 1 0)", "(0 1 0)"], "change_in_formation_energy_meV": [-27, -6, 0, -66, -144], "mean_distance_from_F_to_its_3_nearest_Sc_Å": [2.193, 2.197, 2.201, 2.205, 2.209], "mean_distance_from_an_empty_site_of_O_to_its_neighbours_Å": [2.066, 2.08, 2.093, 2.107, 2.121]}, "charge_-1": {"plane": ["(0 1 0)", "(0 1 0)", null, "(1 0 0)", "(1 0 0)"], "change_in_formation_energy_meV": [55, 37, 0, -131, -267], "mean_distance_from_F_to_its_3_nearest_Sc_Å": [2.177, 2.179, 2.182, 2.194, 2.206], "mean_distance_from_an_empty_site_of_O_to_its_neighbours_Å": [2.056, 2.07, 2.086, 2.096, 2.108]}, "(+1/0)_between_different_centres_above_the_valence_band_eV": [5.01, 5.047, 5.075, 4.996, 4.916], "(0/-1)_between_different_centres_above_the_valence_band_eV": [5.533, 5.493, 5.45, 5.385, 5.327]}, "uniaxial_stress_along_[1 1 0]_unless_another_is_named": {"strain_%": [-1.0, 0.0, 1.0], "stress_GPa": [-2.39, 0.0, 2.29], "volume_change_per_unit_strain": 0.43, "band_gap_eV": [5.704, 5.712, 5.688], "rise_of_the_valence_top_beyond_its_mean_slope_meV": [15, 0, 18], "charge_+1": {"direction": ["[1 1 0]", null, "[0 1 -1]"], "change_in_formation_energy_meV": [8, 0, -6], "the_same_at_the_conduction_band_meV": [0, 0, -30], "mean_distance_from_F_to_its_4_nearest_Sc_Å": [2.24, 2.244, 2.251], "mean_distance_from_an_empty_site_of_O_to_its_neighbours_Å": [2.135, 2.137, 2.139]}, "charge_0": {"direction": ["[1 1 0]", null, "[0 1 -1]"], "change_in_formation_energy_meV": [-16, 0, -34], "mean_distance_from_F_to_its_3_nearest_Sc_Å": [2.195, 2.201, 2.201], "mean_distance_from_an_empty_site_of_O_to_its_neighbours_Å": [2.083, 2.093, 2.096]}, "charge_-1": {"direction": ["[0 1 1]", null, "[0 1 -1]"], "change_in_formation_energy_meV": [-15, 0, -78], "mean_distance_from_F_to_its_3_nearest_Sc_Å": [2.175, 2.182, 2.183], "mean_distance_from_an_empty_site_of_O_to_its_neighbours_Å": [2.08, 2.086, 2.088]}, "(+1/0)_between_different_centres_above_the_valence_band_eV": [5.051, 5.075, 5.047], "(0/-1)_between_different_centres_above_the_valence_band_eV": [5.452, 5.45, 5.406]}}, "run_times": ["HSE06 relaxation and search for lower states of the perfect supercell, in the DFT code (160 atoms): 33 s on one H200.", "HSE06 relaxation and search for lower states, in the DFT code, 3 runs (159 atoms): 38 to 56 s each on one H100.", "HSE06 relaxations and searches for lower states under strain of the perfect supercell, in the DFT code, 7 runs (160 atoms): 65 to 115 s each on one H200.", "HSE06 relaxations and searches for lower states under strain, in the DFT code, 3 runs (159 atoms): 247 to 333 s each on one H100.", "DD-r²SCAN relaxation and search for lower states of the perfect supercell, in the DFT code (160 atoms): 51 s on one H200.", "DD-r²SCAN relaxation and search for lower states, in the DFT code, 3 runs (159 atoms): 71 to 206 s each on one H100.", "r²SCAN relaxation and search for lower states of the perfect supercell, in the DFT code (160 atoms): 311 s on 8 vCPUs (AMD EPYC).", "r²SCAN relaxation and search for lower states, in the DFT code, 3 runs (159 atoms): 791 to 2,499 s each on 8 vCPUs (AMD EPYC, Intel Xeon)."]}